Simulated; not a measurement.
{"formula": "Y2Ir4InSi3", "space_group": "P-4m2", "property": "orbital make-up of the electronic states", "method": {"name": "r²SCAN, with Löwdin's projections of the states", "program": "our DFT code", "known_error": "In our tests on 61 crystals, our DFT code and VASP agreed within 0.05 eV on a centre and 1 point on a share nine times in ten, but another choice of orbitals often changes a share by 10 to 60% of itself, and typically moves a centre by 0.1 eV, or by 0.3 for an early metal's d and 0.7 for a metal's p."}, "notes": ["Our DFT code projects the states on free atoms' orbitals, made orthogonal by Löwdin's method, and our own script averages over energy, so counts and shares are approximate.", "A shell's centre is the mean energy of the middle 80% of its filled states, over all its element's atoms, and its marks are the means around their 10% and 90% points. Its count includes its share of the bonds, so a formally empty shell has one too.", "Energies are from the Fermi level, and states are counted down to −12 eV, or −17 for Y 4d, In 5s, In 5p and Si 3p. A shell may have gaps between its marks, so its centre is a mean and needn't be a level. Weight in a distant band can pull a mark far out, and the centre too.", "Densities of states are of both spins, and are converged to about 5%, except beside narrow peaks and in dips. Those at the Fermi level are averaged over about 0.1 eV, so beside a steep edge they take in its tail.", "The rest of the states lies in shells that aren't named, such as most elements' outer s, or in no orbital, as between the atoms. Most metals' empty p shells aren't projected on, so their neighbours' counts and shares take in part of that weight.", "The d shell of Y is wide enough to take in part of the neighbours' states, so its weight in the filled states and at the Fermi level can be too high.", "These states are calculated without spin–orbit coupling, which would split In 5p and Ir 5d."], "structure": {"cell": {"a": 4.123, "c": 10.321}, "sites": [["Y", "2g", 0, 0.5, 0.2421], ["Ir", "1a", 0, 0, 0], ["Ir", "1b", 0.5, 0.5, 0], ["Ir", "2g", 0, 0.5, 0.6521], ["In", "1c", 0.5, 0.5, 0.5], ["Si", "1d", 0, 0, 0.5], ["Si", "2g", 0, 0.5, 0.8767]], "relaxed_in": "r²SCAN", "starting_structure": "a guess, made by putting other elements into a known structure and scaling its cell"}, "values": {"filled_shells": {"Y 4d": {"electrons_per_atom": 2.0, "centre_eV": -2.94, "lower_mark_eV": -7.6, "upper_mark_eV": -0.3}, "Ir 5d": {"electrons_per_atom": 8.1, "centre_eV": -3.22, "lower_mark_eV": -5.6, "upper_mark_eV": -1.5}, "In 5s": {"electrons_per_atom": 1.1, "centre_eV": -6.83, "lower_mark_eV": -10.2, "upper_mark_eV": -2.4}, "In 5p": {"electrons_per_atom": 2.1, "centre_eV": -4.2, "lower_mark_eV": -9.3, "upper_mark_eV": -0.5}, "Si 3p": {"electrons_per_atom": 2.8, "centre_eV": -4.27, "lower_mark_eV": -6.8, "upper_mark_eV": -0.9}}, "states_at_the_fermi_level_per_eV_per_atom": 0.57, "mean_states_per_eV_per_atom_in_ranges_from_the_fermi_level": {"−1.5 to 0 eV": 0.44, "−0.3 to 0 eV": 0.63, "0 to 0.3 eV": 0.43, "0 to 1.5 eV": 0.45}, "shares_at_the_fermi_level_percent": {"Ir 5d": 34, "Y 4d": 25, "Si 3p": 21, "In 5p": 8, "In 5s": 1, "the rest": 11}, "states_at_the_fermi_level_per_eV_per_atom_of_its_element": {"Y 4d": 0.71, "Ir 5d": 0.48, "In 5s": 0.04, "In 5p": 0.48, "Si 3p": 0.41}}, "ground_state": {"method": "r²SCAN", "program": "our DFT code", "energy_above_hull_meV_per_atom": 91, "magnetic_order": "none"}, "notes_on_the_results": {"notes": ["Within 1.5 eV of the Fermi level the density of states, per eV and atom and averaged over about 0.1 eV, is highest (0.67) at +1.30 eV. Within 1.5 eV of the Fermi level it is lowest (0.27) at +0.40 eV."]}, "run_times": {"this_property": ["Our DFT code, r²SCAN single point with density of states (10 atoms, 324 k-points, 1,792-point k-mesh for the density of states): 27 s on 16 vCPUs (AMD EPYC)."]}}